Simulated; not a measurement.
{"material": "P-3m1 Pr₂O₃(0001) on P6₃mc ZnS(0001)A [4H polytype]", "family": "junctions of semiconductors and insulators", "design": {"substrate": "ZnS P6_3mc", "film": "Pr2O3", "fit": 1}, "method": "One abrupt interface between two stoichiometric slabs in vacuum, at 0 K, with the film strained to the substrate. Indices are on the axes of each space group's standard setting. Each crystal was relaxed beforehand in r²SCAN+rVV10 in VASP. The learned potential PET-MAD ranked its faces and endings, and with D3 chose the arrangement, and but for magnetic metals and some other magnets set the film's thinning and inner displacements and each slab's far face, which DFT holds as they are. r²SCAN+rVV10 in our DFT code (PAW, 480 eV, dipole correction) relaxed up to 6 Å on each side of the interface, and the same atoms of each slab alone, for up to three pairs of endings. The values are those of the pair with the highest work of separation less the cost of its two cuts, which is the potential's less what the bare slabs gain in DFT. Band edges are those of the unstrained bulk crystals in HSE06, plus any spin–orbit shift from r²SCAN in VASP, lined up by the atoms' potentials in each slab's middle, and followed to the interface along any field there.", "check_against_measurements": {"summary": "The valence offsets were compared with published measurements on 103 pairs, whatever face was measured, and the conduction offsets on 40, many of them derived from measured gaps. They were 0.91 and 0.93 eV off (root mean square). Half of the valence offsets were within 0.38 eV, but 19 missed by over 1 eV, and the worst by 3.9 eV. Sorted afterwards, those with a face that is said to be made neutral by a partly filled plane, or with a warning of a field, did no better than predicting no change, and those with a gap of over 6 eV were about 1.2 eV off. The work and the dipole are unchecked. About a fifth of the library was added after this comparison: most of its magnets, ordered alloys and semimetals, every crystal of over 24 atoms, and those with Pr, Nd or a noble gas.", "properties": {"valence offset": {"bar": "missed, with a mean error in a change of 0.92 eV, against a bar of 0.35 and 1.76 for predicting no change", "least_change_taken_as_resolved": "0.95 eV"}, "conduction offset": {"bar": "missed, with a mean error in a change of 0.70 eV, against a bar of 0.35 and 1.42 for predicting no change", "least_change_taken_as_resolved": "0.95 eV"}}}, "warnings": ["The 4f electrons of Pr are held in the core, as for a trivalent atom, by pslibrary's PAW files with an added f projector that was set by agreement with VASP.", "In real Pr₂O₃, 4f levels can lie inside this gap, which may then be narrower by over 1 eV, with a higher valence edge, and neither code has them.", "Nothing tests how far the two crystals would react in time, or whether this interface could be grown. Other faces, endings or oxygen contents can give very different values."], "caution": "Some of these results are doubtful; see the notes after them.", "substrate": {"formula": "ZnS", "space_group": "P6_3mc", "lattice_lengths_A": [3.796, 3.796, 12.425], "face": "(0001)A", "cells_in_the_ending": 4, "outer_planes_before_relaxing": "S, Zn₄ at 2.3 Å", "on_the_relaxed_bare_face": "each element's outermost atom lies at a depth of 0.0 Å for S and 1.4 Å for Zn", "hse06_gap_eV": 3.44, "r2scan_rvv10_gap_without_spin_orbit_coupling_eV": 2.73, "spin_orbit_coupling_included": true, "bare_ionisation_energy_eV": 6.93, "bare_electron_affinity_eV": 3.48}, "film": {"formula": "Pr2O3", "space_group": "P-3m1", "lattice_lengths_A": [3.882, 3.882, 6.031], "face": "(0001)", "cells_in_the_ending": 1, "outer_planes_before_relaxing": "O, Pr at 0.6 Å, O at 2.1 Å", "on_the_relaxed_bare_face": "each element's outermost atom lies at a depth of 0.0 Å for O and 0.7 Å for Pr", "note": "The lattice lengths are the unstrained crystal's, and the bare levels the strained film's.", "hse06_gap_eV": 5.2, "r2scan_rvv10_gap_without_spin_orbit_coupling_eV": 4.14, "spin_orbit_coupling_included": true, "bare_ionisation_energy_eV": 6.89, "bare_electron_affinity_eV": 1.69}, "fit": "4 cells of Pr₂O₃(0001) on 4 of ZnS(0001)A, with [1-210] along [11-20], in 49.9 Å² and 124 atoms; the film is strained by −2.2% and −2.2% in the plane and +2.9% along its normal", "values": {"valence_offset_eV": -1.52, "conduction_offset_eV": 0.23, "work_of_separation_J_per_m2": 0.97, "shortest_distance_across_A": 2.01, "interface_dipole_eV": -1.56, "alignment": "straddling (type I), with the lower conduction edge in ZnS and the higher valence edge in ZnS"}, "standard_errors": {}, "definitions": {"valence_offset_eV": "The film's valence edge less the substrate's.", "conduction_offset_eV": "The film's conduction edge less the substrate's.", "work_of_separation_J_per_m2": "The energy to part the interface into two relaxed slabs, with the film still strained.", "shortest_distance_across_A": "The shortest distance between an atom of the substrate and one of the film.", "interface_dipole_eV": "How far joining raises the film's levels against the substrate's, from where a common vacuum level puts them."}, "search": ["the learned potential PET-MAD, with D3's dispersion, relaxed 32 placings of 2 pairs of endings, and has a work of separation of 0.99 J/m² for this one", "ZnS(0001)A is made neutral by a partly filled outer plane, and ends, before relaxing and in 4 cells of its face, in S, Zn₄ at 2.3 Å", "Pr₂O₃ ends, before relaxing and in one cell of its face, in O, Pr at 0.6 Å, O at 2.1 Å", "this ZnS is the 4H polytype, with four planes of anions to a repeat", "the potential has no spin, and was given La in place of Pr"], "other_endings": ["in the same DFT with ZnS ending in another arrangement of the same planes, which ranks 0.10 J/m² behind: valence offset −1.49 eV, conduction offset +0.26 eV, dipole −1.56 eV and work of separation 0.92 J/m², with a bare ionisation energy of 6.96 eV for ZnS and O–Zn nearest across (its joined cell's furthest atom, of S, moved 2.76 Å; less sure, for a rearranged joined cell and a rearranged bare slab)"], "bonding": "shortest distance across 2.01 Å (O–Zn, the film's atom first); contacts within 1.17 times their covalent radii and 0.7 Å of both atoms' shortest: O–Zn 6.0 per nm² at 2.01 Å, Pr–S 6.0 per nm² at 2.80 Å", "structure": {"cell_A": [[7.592, 0.0, 0.0], [-3.796, 6.575, 0.0], [0.0, 0.0, 56.0]], "symbols": "S S S Zn Zn Zn Zn S S S S Zn Zn Zn Zn S S S S Zn Zn Zn Zn S S S S Zn Zn Zn Zn S S S S Zn Zn Zn Zn S S S S Zn Zn Zn Zn S S S S Zn Zn Zn Zn S S S S Zn Zn Zn Zn S O Pr O Pr O O Pr O Pr O O Pr O Pr O O Pr O Pr O O Pr O Pr O O Pr O Pr O O Pr O Pr O O Pr O Pr O O Pr O Pr O O Pr O Pr O O Pr O Pr O O Pr O Pr O", "substrate_atoms": 64, "positions_from_the_learned_potential_A": [[1.86, 5.5, 6.81], [3.79, 2.16, 6.81], [-1.86, 5.51, 6.81], [3.79, 6.14, 7.75], [5.31, 3.52, 7.74], [3.8, 0.01, 7.69], [2.28, 3.52, 7.75], [-0.0, 0.02, 10.01], [-1.89, 3.28, 10.01], [3.8, 0.0, 10.04], [1.88, 3.28, 10.01], [5.68, 1.09, 10.79], [3.79, 4.39, 10.81], [1.91, 1.09, 10.79], [-0.0, 4.41, 10.79], [5.69, 1.1, 13.13], [3.8, 4.38, 13.13], [1.9, 1.1, 13.13], [0.0, 4.38, 13.13], [0.0, 0.0, 13.91], [-1.9, 3.29, 13.91], [0.0, 6.57, 13.91], [1.9, 3.29, 13.91], [0.0, 0.0, 16.23], [-1.9, 3.29, 16.23], [0.0, 6.57, 16.23], [1.9, 3.29, 16.23], [1.9, 5.48, 17.01], [3.8, 2.19, 17.01], [-1.9, 5.48, 17.01], [0.0, 2.19, 17.01], [1.9, 5.48, 19.34], [3.8, 2.19, 19.34], [-1.9, 5.48, 19.34], [0.0, 2.19, 19.34], [0.0, 0.0, 20.12], [-1.9, 3.29, 20.12], [0.0, 6.57, 20.12], [1.9, 3.29, 20.12], [0.0, 0.0, 22.44], [-1.9, 3.29, 22.44], [0.0, 6.57, 22.44], [1.9, 3.29, 22.44], [5.69, 1.1, 23.22], [3.8, 4.38, 23.22], [1.9, 1.1, 23.22], [0.0, 4.38, 23.22], [5.69, 1.11, 25.57], [3.81, 4.38, 25.57], [1.9, 1.09, 25.48], [-0.01, 4.38, 25.57], [0.04, 0.02, 26.3], [-1.9, 3.29, 26.42], [3.76, 0.02, 26.3], [1.9, 3.24, 26.3], [0.11, 0.05, 28.61], [-1.89, 3.28, 28.78], [3.7, 0.05, 28.61], [1.91, 3.17, 28.61], [1.91, 5.47, 28.81], [3.82, 2.19, 29.61], [-1.89, 5.45, 29.61], [-0.0, 2.19, 29.61], [1.91, 5.47, 31.01], [3.82, 4.38, 49.19], [3.82, 2.19, 48.48], [1.91, 3.29, 46.89], [3.82, 4.38, 45.34], [3.82, 2.19, 44.62], [3.82, 4.38, 42.83], [3.82, 2.19, 42.14], [1.92, 3.28, 40.6], [3.82, 4.38, 39.06], [3.82, 2.19, 38.37], [3.83, 4.37, 36.5], [3.76, 2.15, 35.83], [1.92, 2.9, 34.18], [3.81, 4.38, 32.76], [3.87, 2.22, 31.62], [1.92, 1.09, 49.19], [-1.88, 5.47, 48.48], [0.02, 0.0, 46.89], [1.92, 1.09, 45.34], [-1.88, 5.48, 44.62], [1.92, 1.09, 42.83], [-1.88, 5.48, 42.14], [-3.78, 6.57, 40.6], [1.92, 1.09, 39.06], [-1.88, 5.48, 38.37], [1.92, 1.09, 36.67], [-1.88, 5.54, 35.82], [0.36, 0.19, 34.2], [1.91, 1.09, 32.6], [-1.88, 5.4, 31.62], [0.02, 4.38, 49.19], [0.02, 2.19, 48.48], [-1.88, 3.29, 46.89], [0.02, 4.38, 45.34], [0.02, 2.19, 44.62], [0.02, 4.38, 42.83], [0.02, 2.19, 42.14], [-1.88, 3.28, 40.6], [0.02, 4.38, 39.06], [0.02, 2.19, 38.37], [0.0, 4.37, 36.5], [0.08, 2.15, 35.83], [-1.88, 3.28, 34.07], [0.02, 4.38, 32.76], [-0.04, 2.22, 31.62], [5.71, 1.09, 49.19], [1.92, 5.47, 48.48], [3.81, 0.0, 46.89], [5.71, 1.09, 45.34], [1.92, 5.48, 44.62], [5.71, 1.09, 42.83], [1.92, 5.48, 42.14], [0.02, 6.57, 40.6], [5.71, 1.09, 39.06], [1.92, 5.48, 38.37], [5.71, 1.11, 36.5], [1.92, 5.48, 35.87], [3.47, 0.19, 34.19], [5.71, 1.09, 32.74], [1.92, 5.48, 33.62]], "relaxed_positions_A": [[1.86, 5.5, 6.81], [3.79, 2.16, 6.81], [-1.86, 5.51, 6.81], [3.79, 6.14, 7.75], [5.31, 3.52, 7.74], [3.8, 0.01, 7.69], [2.28, 3.52, 7.75], [-0.0, 0.02, 10.01], [-1.89, 3.28, 10.01], [3.8, 0.0, 10.04], [1.88, 3.28, 10.01], [5.68, 1.09, 10.79], [3.79, 4.39, 10.81], [1.91, 1.09, 10.79], [-0.0, 4.41, 10.79], [5.69, 1.1, 13.13], [3.8, 4.38, 13.13], [1.9, 1.1, 13.13], [0.0, 4.38, 13.13], [0.0, 0.0, 13.91], [-1.9, 3.29, 13.91], [0.0, 6.57, 13.91], [1.9, 3.29, 13.91], [0.0, 0.0, 16.23], [-1.9, 3.29, 16.23], [0.0, 6.57, 16.23], [1.9, 3.29, 16.23], [1.9, 5.48, 17.01], [3.8, 2.19, 17.01], [-1.9, 5.48, 17.01], [0.0, 2.19, 17.01], [1.9, 5.48, 19.34], [3.8, 2.19, 19.34], [-1.9, 5.48, 19.34], [0.0, 2.19, 19.34], [0.0, 0.0, 20.12], [-1.9, 3.29, 20.12], [0.0, 6.57, 20.12], [1.9, 3.29, 20.12], [0.0, 0.0, 22.44], [-1.9, 3.29, 22.44], [0.0, 6.57, 22.44], [1.9, 3.29, 22.44], [5.69, 1.1, 23.22], [3.8, 4.38, 23.22], [1.9, 1.1, 23.22], [0.0, 4.38, 23.22], [5.7, 1.1, 25.58], [3.81, 4.38, 25.58], [1.9, 1.09, 25.49], [-0.01, 4.38, 25.58], [0.04, 0.02, 26.3], [-1.89, 3.29, 26.43], [3.76, 0.02, 26.31], [1.9, 3.24, 26.3], [0.11, 0.06, 28.62], [-1.89, 3.28, 28.8], [3.7, 0.06, 28.62], [1.91, 3.16, 28.62], [1.91, 5.48, 28.82], [3.82, 2.2, 29.63], [-1.89, 5.46, 29.63], [-0.01, 2.2, 29.63], [1.91, 5.47, 31.01], [3.81, 4.38, 49.12], [3.81, 2.19, 48.4], [1.91, 3.29, 46.82], [3.81, 4.38, 45.26], [3.81, 2.19, 44.54], [3.81, 4.38, 42.76], [3.81, 2.19, 42.07], [1.91, 3.28, 40.53], [3.81, 4.38, 38.99], [3.81, 2.19, 38.3], [3.82, 4.37, 36.44], [3.75, 2.15, 35.8], [1.91, 2.91, 34.18], [3.8, 4.38, 32.76], [3.86, 2.22, 31.64], [1.91, 1.09, 49.12], [-1.88, 5.47, 48.4], [0.01, 0.0, 46.82], [1.91, 1.09, 45.26], [-1.88, 5.48, 44.54], [1.91, 1.09, 42.76], [-1.88, 5.48, 42.07], [-3.78, 6.57, 40.53], [1.91, 1.09, 38.99], [-1.88, 5.47, 38.3], [1.91, 1.09, 36.63], [-1.88, 5.54, 35.8], [0.34, 0.18, 34.18], [1.91, 1.09, 32.59], [-1.89, 5.42, 31.64], [0.02, 4.38, 49.12], [0.02, 2.19, 48.4], [-1.89, 3.29, 46.82], [0.01, 4.38, 45.26], [0.01, 2.19, 44.54], [0.02, 4.38, 42.76], [0.02, 2.19, 42.07], [-1.88, 3.28, 40.53], [0.01, 4.38, 38.99], [0.02, 2.19, 38.3], [0.0, 4.37, 36.44], [0.07, 2.15, 35.8], [-1.88, 3.28, 34.09], [0.02, 4.39, 32.76], [-0.04, 2.22, 31.64], [5.71, 1.09, 49.12], [1.91, 5.47, 48.4], [3.81, 0.0, 46.82], [5.71, 1.09, 45.26], [1.91, 5.48, 44.54], [5.71, 1.09, 42.76], [1.91, 5.48, 42.07], [0.02, 6.57, 40.53], [5.71, 1.09, 38.99], [1.91, 5.47, 38.3], [5.71, 1.1, 36.44], [1.91, 5.47, 35.85], [3.48, 0.18, 34.18], [5.71, 1.09, 32.76], [1.91, 5.48, 33.6]], "largest_force_eV_per_A": 0.029}, "notes_on_the_results": {"warnings": ["ZnS's bare levels, and so the dipole, are those of its partly filled plane, and may be far from a real surface's. So may the line-up, where the crystals hardly bond.", "The joined cell has rearranged, moving an atom of S in ZnS by 3.9 Å and an atom of O in Pr₂O₃ by 1.5 Å, and another search could end elsewhere.", "Alone, the slab of ZnS has rearranged, moving an atom of S by 2.3 Å. Its bare levels are that slab's, and the work is measured against it."]}, "run_times": ["structure search with the learned potential PET-MAD and D3 (124 atoms): 255 s on 16 vCPUs (AMD EPYC).", "r²SCAN+rVV10 potentials and edges of a bulk crystal in our DFT code, 2 runs (5 to 8 atoms): 7 to 10 s each on 16 vCPUs (AMD EPYC, Intel Xeon).", "HSE06 band edges of a bulk crystal in our DFT code (8 atoms): 20 s on 16 vCPUs (Intel Xeon).", "HSE06 band edges of a bulk crystal in our DFT code (5 atoms): 28 s on 16 vCPUs (Intel Xeon).", "r²SCAN+rVV10 relaxation of a slab in our DFT code, 5 runs (60 to 124 atoms): 93 to 2,220 s each on 16 vCPUs (Intel Xeon).", "r²SCAN+rVV10 single point of a slab in our DFT code, 5 runs (60 to 124 atoms): 27 to 647 s each on 16 vCPUs (AMD EPYC, Intel Xeon)."]}